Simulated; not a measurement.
{"property": "how strain changes a point defect's energies", "host": "4H-SiC", "formula": "SiC", "defect": "B on a site of Si paired with Cl on a site of C", "symbol": "B_Si–Cl_C", "method": "Plane-wave PAW DFT, in a supercell of 400 sites with one k-point at Γ, Gaussian smearing of 0.01 eV and no symmetry, at 0 K and without vibrations, dispersion or spin–orbit coupling. Each charge starts from its own lowest site, structure and spin, which a search of many sites, rebonded shapes and random moves had found in r²SCAN and HSE06, without strain and with an older build. HSE06 relaxed the atoms to 0.005 eV/Å without strain, and to 0.01 at each strain of the series. DD-r²SCAN and r²SCAN each moved the atoms again, without strain. Each method has its own lattice and elastic constants, and its cutoff's middle is 390 eV in HSE06, 450 eV in DD-r²SCAN and 450 eV in r²SCAN. DD-r²SCAN is a dielectric-dependent global hybrid on r²SCAN, whose 15.1% of exact exchange is the inverse of r²SCAN's optical permittivity. G₀W₀ gives only the slope of the host's gap, on r²SCAN's orbitals and lattice and among 6×6×2 k-points. Each relaxed cell was searched for lower electronic states, with an open shell's net spin held. A strained one starts from the unstrained structure and magnetic order, so another form may come lower under strain. Dipoles come from the stress less the perfect supercell's, averaged over the defect's own symmetry. Charged formation energies have Kumagai and Oba's correction, with r²SCAN's static permittivity and its slope in the strain. Their dipoles take the band edge's own slope, in place of the program's estimated offset.", "known_error": "Against measurements, and as a share of their mean size, HSE06 missed the volumes of 12 dopants in Si, Ge, GaAs and diamond by 20% on average, the pressure shifts of 16 levels in Si, Ge, GaAs and InP by 19%, and the traceless dipoles of 6 defects in Si and diamond by 26%, with every clear sign right. Most of those levels' shifts are largely the band's own. No other host was checked, and so no oxide or nitride.", "definitions": "Strain and stress are positive in tension. The conventional cell's a lies along x and its b in the plane of x and y, and tensors are listed as xx, yy, zz, yz, xz and xy. The elastic dipole is minus the formation energy's slope in the strain, with the atoms' chemical potentials fixed. The relaxation volume is that energy's slope in the pressure, where 1 Å³ is 6.24 meV/GPa. It's the crystal's change of volume at a fixed number of sites. An atom's listed neighbours are only its nearest, and may leave out bonds that are over about a tenth longer. A charged defect's values depend on where its electrons go, and have the Fermi level tied to the valence band's top unless they name the conduction band. Where a strain splits either edge, dipoles and slopes take its mean, while the series takes the highest valence state and the lowest conduction one. Under biaxial strain the crystal is a film on the named plane with a free face, and under uniaxial stress a bar along the named direction with free sides, both by linear elasticity. Slopes are for the printed orientation under each equivalent plane or direction. The series takes at each sign the one that lowers the energy most, as if the defect could turn. Each charge is oriented and turned by itself, so the difference of two charges' printed slopes needn't be a level's. The values hold only for the printed form and its copies under the host's symmetry. Any form on an unlike site or along an unlike bond (basal instead of along c, or the reverse) wasn't strained, though it can lie close in energy and have slopes of the other sign.", "notes": ["By the search it can also take the charge -1, at which it wasn't strained."], "host_crystal": {"space_group": "P6_3mc", "a_b_c_Å": {"HSE06": [3.073, 3.073, 10.056], "DD-r²SCAN": [3.069, 3.069, 10.048], "r²SCAN": [3.078, 3.078, 10.077]}, "volume_per_atom_Å3": {"HSE06": 10.28, "DD-r²SCAN": 10.25, "r²SCAN": 10.33}, "bulk_modulus_GPa": {"HSE06": 233, "DD-r²SCAN": 235, "r²SCAN": 227}, "elastic_constants_in_HSE06_GPa": {"C11": 528, "C12": 115, "C13": 58, "C33": 577, "C44": 171, "C66": 207}, "band_gap_eV": {"HSE06": 3.15, "DD-r²SCAN": 3.51, "r²SCAN": 2.61}, "gap_under_pressure_meV_per_GPa": {"HSE06": 2.4, "DD-r²SCAN": 3.0, "r²SCAN": 2.2, "G₀W₀": 4.4}, "dipole_to_add_per_unit_charge_for_the_conduction_band_in_HSE06_eV": [-2.6, -2.6, 6.7, 0.0, 0.0, 0.0]}, "states": [{"charge": 2, "net_spin_μB": 0, "structure_in_HSE06": {"point_group_within_0.1_Å": "m", "in_words": "One Cl has 3 Si at 2.24 to 2.25 Å and 1 B at 2.37 Å, and lies on a site of C, which in the perfect crystal has 4 neighbours at a mean 1.88 Å. One B has 3 C at 1.64 Å, and lies 0.50 Å from a site of Si, which in the perfect crystal has 4 neighbours at a mean 1.88 Å. The host's other largest moves are Si by 0.37 Å, Si by 0.35 Å and Si by 0.35 Å.", "nearest_atoms_Å": ["Cl -0.96 0.56 -0.40", "B 0.96 -0.56 0.40", "C 0.60 -1.98 -0.33", "C 2.02 0.47 -0.33", "C 0.60 -0.35 1.99", "Si -2.81 -0.48 0.34", "Si -0.99 2.67 0.34", "Si -0.98 0.57 -2.65"]}, "Bader_charges_and_volumes_in_HSE06": "Cl -0.88 e and 18.1 Å³; B +1.87 e and 2.9 Å³; the perfect host's C -2.87 e and 16.3 Å³; the perfect host's Si +2.87 e and 4.3 Å³", "elastic_dipole_eV": {"HSE06": [10.6, 7.2, -2.9, -1.2, 2.1, -3.0], "DD-r²SCAN": [11.0, 7.5, -2.8, -1.2, 2.1, -3.0], "r²SCAN": [11.2, 7.8, -2.6, -1.2, 2.0, -3.0]}, "relaxation_volume_Å3": {"HSE06": 3.4, "DD-r²SCAN": 3.5, "r²SCAN": 3.8}, "relaxation_volume_with_the_Fermi_level_at_the_conduction_band_Å3": {"HSE06": 4.1, "DD-r²SCAN": 4.5, "r²SCAN": 4.5}, "slopes_of_the_formation_energy": {"meV_per_%_of_biaxial_strain": {"(0 0 1)": {"HSE06": -183, "DD-r²SCAN": -189, "r²SCAN": -194}}, "meV_per_%_of_strain_under_uniaxial_stress": {"[1 0 0], [0 1 0]": {"HSE06": -93, "DD-r²SCAN": -96, "r²SCAN": -98}, "[1 1 0]": {"HSE06": -31, "DD-r²SCAN": -34, "r²SCAN": -37}}}}, {"charge": 1, "net_spin_μB": 1, "structure_in_HSE06": {"point_group_within_0.04_Å": "1", "in_words": "One Cl has 2 Si at 2.20 to 2.21 Å, 1 B at 2.36 Å and 1 Si at 2.47 Å, and lies on a site of C, which in the perfect crystal has 4 neighbours at a mean 1.88 Å. One B has 3 C at 1.64 Å, and lies 0.49 Å from a site of Si, which in the perfect crystal has 4 neighbours at a mean 1.88 Å. The host's other largest moves are Si by 0.59 Å, Si by 0.32 Å and Si by 0.31 Å. The largest moments, in μB, are 0.24 on Si.", "nearest_atoms_Å": ["Cl 0.00 -1.11 -0.40", "B 0.00 1.11 0.40", "C -1.41 1.52 -0.33", "C 1.41 1.52 -0.33", "C 0.00 0.71 1.99", "Si -1.79 -2.17 0.33", "Si 0.00 -1.13 -2.60", "Si 2.01 -2.29 0.42"]}, "Bader_charges_and_volumes_in_HSE06": "Cl -0.86 e and 18.3 Å³; B +1.87 e and 2.9 Å³", "elastic_dipole_eV": {"HSE06": [6.3, 12.0, 0.2, 2.2, 0.5, -0.9], "DD-r²SCAN": [6.5, 12.4, 0.6, 2.3, 0.5, -0.9], "r²SCAN": [6.6, 12.4, 0.4, 2.2, 0.4, -0.9]}, "relaxation_volume_Å3": {"HSE06": 4.2, "DD-r²SCAN": 4.4, "r²SCAN": 4.6}, "relaxation_volume_with_the_Fermi_level_at_the_conduction_band_Å3": {"HSE06": 4.6, "DD-r²SCAN": 4.9, "r²SCAN": 4.9}, "slopes_of_the_formation_energy": {"meV_per_%_of_biaxial_strain": {"(0 0 1)": {"HSE06": -183, "DD-r²SCAN": -187, "r²SCAN": -190}}, "meV_per_%_of_strain_under_uniaxial_stress": {"[1 0 0]": {"HSE06": -38, "DD-r²SCAN": -40, "r²SCAN": -41}, "[1 1 0]": {"HSE06": -80, "DD-r²SCAN": -83, "r²SCAN": -84}, "[0 1 0]": {"HSE06": -99, "DD-r²SCAN": -102, "r²SCAN": -102}}}}, {"charge": 0, "net_spin_μB": 0, "structure_in_HSE06": {"point_group_within_0.1_Å": "1", "in_words": "One Cl has 2 Si at 2.18 to 2.19 Å, 1 B at 2.36 Å and 1 Si at 2.61 Å, and lies on a site of C, which in the perfect crystal has 4 neighbours at a mean 1.88 Å. One B has 3 C at 1.64 Å, and lies 0.49 Å from a site of Si, which in the perfect crystal has 4 neighbours at a mean 1.88 Å. The host's other largest moves are Si by 0.72 Å and Si by 0.31 Å.", "nearest_atoms_Å": ["Cl 0.00 -1.11 -0.39", "B 0.00 1.11 0.39", "C 1.41 1.52 -0.33", "C 0.00 0.71 1.99", "C -1.42 1.53 -0.33", "Si -1.78 -2.16 0.32", "Si 0.00 -1.13 -2.58", "Si 2.12 -2.35 0.47"]}, "Bader_charges_and_volumes_in_HSE06": "Cl -0.85 e and 18.3 Å³; B +1.86 e and 2.9 Å³", "elastic_dipole_eV": {"HSE06": [7.4, 12.0, 3.2, 2.0, 1.0, -2.0], "DD-r²SCAN": [7.6, 12.3, 3.7, 2.0, 1.1, -2.1], "r²SCAN": [7.6, 12.2, 3.3, 2.0, 0.9, -1.9]}, "relaxation_volume_Å3": {"HSE06": 5.2, "DD-r²SCAN": 5.4, "r²SCAN": 5.4}, "slopes_of_the_formation_energy": {"meV_per_%_of_biaxial_strain": {"(0 0 1)": {"HSE06": -187, "DD-r²SCAN": -193, "r²SCAN": -192}}, "meV_per_%_of_strain_under_uniaxial_stress": {"[1 0 0]": {"HSE06": -46, "DD-r²SCAN": -49, "r²SCAN": -49}, "[1 1 0]": {"HSE06": -67, "DD-r²SCAN": -69, "r²SCAN": -71}, "[0 1 0]": {"HSE06": -109, "DD-r²SCAN": -112, "r²SCAN": -111}}}}], "levels": [{"transition": "(+2/+1)", "above_the_valence_band_eV": {"HSE06": 2.18, "DD-r²SCAN": 2.27, "r²SCAN": 1.69}, "growth_of_its_distance_from_the_valence_band_meV_per_GPa": {"HSE06": 5, "DD-r²SCAN": 5, "r²SCAN": 5}, "growth_of_its_distance_from_the_conduction_band_meV_per_GPa": {"HSE06": -3, "DD-r²SCAN": -2, "r²SCAN": -2}}, {"transition": "(+1/0)", "above_the_valence_band_eV": {"HSE06": 2.52, "DD-r²SCAN": 2.71, "r²SCAN": 2.09}, "growth_of_its_distance_from_the_valence_band_meV_per_GPa": {"HSE06": 6, "DD-r²SCAN": 6, "r²SCAN": 5}, "growth_of_its_distance_from_the_conduction_band_meV_per_GPa": {"HSE06": -3, "DD-r²SCAN": -3, "r²SCAN": -3}}], "agreement_of_the_methods": "Each of the defect's volumes and slopes has 3 methods. Of the 18 that aren't close to zero, they agree on every sign, and their range is a median 6% of the largest size. They agree on the order of the charges' volumes.", "series_in_HSE06": {"hydrostatic_pressure": {"volume_change_%": [-1.5, 0.0, 1.5], "pressure_GPa": [3.6, 0.0, -3.38], "band_gap_eV": [3.154, 3.146, 3.137], "charge_+2": {"change_in_formation_energy_meV": [73, 0, -76], "the_same_at_the_conduction_band_meV": [89, 0, -94], "mean_distance_from_Cl_to_its_3_nearest_Si_Å": [2.232, 2.243, 2.255], "mean_distance_from_B_to_its_3_nearest_C_Å": [1.63, 1.638, 1.646]}, "charge_+1": {"change_in_formation_energy_meV": [92, 0, -94], "the_same_at_the_conduction_band_meV": [100, 0, -103], "mean_distance_from_Cl_to_its_2_nearest_Si_Å": [2.194, 2.203, 2.211], "mean_distance_from_B_to_its_3_nearest_C_Å": [1.633, 1.641, 1.648]}, "charge_0": {"change_in_formation_energy_meV": [111, 0, -114], "mean_distance_from_Cl_to_its_2_nearest_Si_Å": [2.178, 2.186, 2.194], "mean_distance_from_B_to_its_3_nearest_C_Å": [1.633, 1.641, 1.649]}, "(+2/+1)_above_the_valence_band_eV": [2.196, 2.178, 2.16], "(+1/0)_above_the_valence_band_eV": [2.539, 2.52, 2.5]}, "biaxial_strain_on_(0 0 1)": {"strain_%": [-2.0, -1.0, 0.0, 1.0, 2.0], "stress_GPa": [-13.71, -6.58, 0.0, 6.06, 11.62], "volume_change_per_unit_strain": 1.8, "band_gap_eV": [2.986, 3.073, 3.146, 3.145, 3.042], "rise_of_the_valence_top_beyond_its_mean_slope_meV": [14, 3, 0, 62, 158], "charge_+2": {"change_in_formation_energy_meV": [375, 186, 0, -66, -76], "the_same_at_the_conduction_band_meV": [56, 40, 0, -68, -283], "mean_distance_from_Cl_to_its_3_nearest_Si_Å": [2.221, 2.232, 2.243, 2.255, 2.267], "mean_distance_from_B_to_its_3_nearest_C_Å": [1.624, 1.631, 1.638, 1.645, 1.652]}, "charge_+1": {"change_in_formation_energy_meV": [345, 178, 0, -130, -243], "the_same_at_the_conduction_band_meV": [185, 105, 0, -131, -347], "mean_distance_from_Cl_to_its_2_nearest_Si_Å": [2.19, 2.197, 2.203, 2.209, 2.214], "mean_distance_from_B_to_its_3_nearest_C_Å": [1.626, 1.633, 1.641, 1.648, 1.655]}, "charge_0": {"change_in_formation_energy_meV": [323, 174, 0, -199, -422], "mean_distance_from_Cl_to_its_2_nearest_Si_Å": [2.173, 2.179, 2.186, 2.192, 2.198], "mean_distance_from_B_to_its_3_nearest_C_Å": [1.627, 1.634, 1.641, 1.648, 1.655]}, "(+2/+1)_above_the_valence_band_eV": [2.147, 2.17, 2.178, 2.114, 2.01], "(+1/0)_above_the_valence_band_eV": [2.498, 2.516, 2.52, 2.45, 2.341]}, "uniaxial_stress_along_[1 0 0]_unless_another_is_named": {"strain_%": [-1.0, 0.0, 1.0], "stress_GPa": [-5.12, 0.0, 4.87], "volume_change_per_unit_strain": 0.71, "band_gap_eV": [3.04, 3.146, 3.068], "rise_of_the_valence_top_beyond_its_mean_slope_meV": [55, 0, 50], "charge_+2": {"direction": ["[1 1 0]", null, "[1 0 0]"], "change_in_formation_energy_meV": [138, 0, 1], "the_same_at_the_conduction_band_meV": [-74, 0, -155], "mean_distance_from_Cl_to_its_3_nearest_Si_Å": [2.236, 2.243, 2.247], "mean_distance_from_B_to_its_3_nearest_C_Å": [1.632, 1.638, 1.639]}, "charge_+1": {"direction": ["[1 0 0]", null, "[0 1 0]"], "change_in_formation_energy_meV": [87, 0, -56], "the_same_at_the_conduction_band_meV": [-19, 0, -134], "mean_distance_from_Cl_to_its_2_nearest_Si_Å": [2.199, 2.203, 2.203], "mean_distance_from_B_to_its_3_nearest_C_Å": [1.635, 1.641, 1.642]}, "charge_0": {"direction": ["[1 0 0]", null, "[0 1 0]"], "change_in_formation_energy_meV": [38, 0, -116], "mean_distance_from_Cl_to_its_2_nearest_Si_Å": [2.182, 2.186, 2.186], "mean_distance_from_B_to_its_3_nearest_C_Å": [1.635, 1.641, 1.643]}, "(+2/+1)_above_the_valence_band_eV": [2.127, 2.178, 2.121], "(+1/0)_above_the_valence_band_eV": [2.471, 2.52, 2.459]}}, "run_times": ["HSE06 relaxation and search for lower states of the perfect supercell, in the DFT code (400 atoms): 36 s on one H200.", "HSE06 relaxation and search for lower states, in the DFT code, 3 runs (400 atoms): 34 to 35 s each on one H100.", "HSE06 relaxations and searches for lower states under strain of the perfect supercell, in the DFT code, 4 runs (400 atoms): 63 to 113 s each on one H200.", "HSE06 relaxations and searches for lower states under strain of the perfect supercell, in the DFT code (400 atoms): 61 s on one H100.", "HSE06 relaxations and searches for lower states under strain, in the DFT code, 3 runs (400 atoms): 204 to 226 s each on one H100.", "DD-r²SCAN relaxation and search for lower states of the perfect supercell, in the DFT code (400 atoms): 45 s on one H100.", "DD-r²SCAN relaxation and search for lower states, in the DFT code, 3 runs (400 atoms): 43 to 49 s each on one H100.", "r²SCAN relaxation and search for lower states of the perfect supercell, in the DFT code (400 atoms): 122 s on 16 vCPUs (AMD EPYC).", "r²SCAN relaxation and search for lower states, in the DFT code, 3 runs (400 atoms): 151 to 286 s each on 16 vCPUs (AMD EPYC, AMD EPYC 9755, Intel Xeon)."]}